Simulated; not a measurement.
{"formula": "CaAu3Ge", "space_group": "I4mm", "property": "orbital make-up of the electronic states", "method": {"name": "r²SCAN, with Löwdin's projections of the states", "program": "our DFT code", "known_error": "In our tests on 61 crystals, our DFT code and VASP agreed within 0.05 eV on a centre and 1 point on a share nine times in ten, but another choice of orbitals often changes a share by 10 to 60% of itself, and typically moves a centre by 0.1 eV, or by 0.3 for an early metal's d and 0.7 for a metal's p."}, "notes": ["Our DFT code projects the states on free atoms' orbitals, made orthogonal by Löwdin's method, and our own script averages over energy, so counts and shares are approximate.", "A shell's centre is the mean energy of the middle 80% of its filled states, over all its element's atoms, and its marks are the means around their 10% and 90% points. Its count includes its share of the bonds, so a formally empty shell has one too.", "Energies are from the Fermi level, and states are counted down to −12 eV, or −17 for Ge 4s and Ge 4p. A shell may have gaps between its marks, so its centre is a mean and needn't be a level. Weight in a distant band can pull a mark far out, and the centre too.", "Densities of states are of both spins, and are converged to about 5%, except beside narrow peaks and in dips. Those at the Fermi level are averaged over about 0.1 eV, so beside a steep edge they take in its tail.", "The rest of the states lies in shells that aren't named, such as most elements' outer s, or in no orbital, as between the atoms. Most metals' empty p shells aren't projected on, so their neighbours' counts and shares take in part of that weight.", "The empty d shell of Ca is projected on for the shares, and not for the counts.", "The d shell of Ca is wide enough to take in part of the neighbours' states, so its weight at the Fermi level can be too high.", "These states are calculated without spin–orbit coupling, which would split Au 5d."], "caution": "The crystal's structure or ground state is in some doubt; see the notes after the results.", "structure": {"cell": {"a": 4.465, "c": 10.615}, "sites": [["Ca", "2a", 0, 0, 0], ["Au", "2a", 0, 0, 0.4029], ["Au", "4b", 0, 0.5, 0.2429], ["Ge", "2a", 0, 0, 0.6316]], "relaxed_in": "r²SCAN", "starting_structure": "a guess, made by putting other elements into another crystal's structure, and relaxing or resizing it with learned potentials"}, "values": {"filled_shells": {"Au 5d": {"electrons_per_atom": 9.7, "centre_eV": -4.74, "lower_mark_eV": -6.1, "upper_mark_eV": -3.1}, "Ge 4s": {"electrons_per_atom": 1.6, "centre_eV": -9.09, "lower_mark_eV": -10.8, "upper_mark_eV": -1.8}, "Ge 4p": {"electrons_per_atom": 3.4, "centre_eV": -3.71, "lower_mark_eV": -6.7, "upper_mark_eV": -0.5}}, "states_at_the_fermi_level_per_eV_per_atom": 0.36, "mean_states_per_eV_per_atom_in_ranges_from_the_fermi_level": {"−1.5 to 0 eV": 0.38, "−0.3 to 0 eV": 0.38, "0 to 0.3 eV": 0.34, "0 to 1.5 eV": 0.34}, "shares_at_the_fermi_level_percent": {"Ge 4p": 33, "Ca 3d": 17, "Au 5d": 17, "Ge 4s": 3, "the rest": 30}, "states_at_the_fermi_level_per_eV_per_atom_of_its_element": {"Ca 3d": 0.3, "Au 5d": 0.1, "Ge 4s": 0.062, "Ge 4p": 0.6}}, "ground_state": {"method": "r²SCAN", "program": "our DFT code", "energy_above_hull_meV_per_atom": 50, "magnetic_order": "none"}, "notes_on_the_results": {"notes": ["Within 1.5 eV of the Fermi level the density of states, per eV and atom and averaged over about 0.1 eV, is highest (0.53) at −0.80 eV. Within 1.5 eV of the Fermi level it is lowest (0.22) at −1.30 eV.", "The remaining notes are on the crystal's structure and ground state.", "Another structure of this formula, one built by analogy with a form of SrAu₃Ge, in space group P4/nmm, lies 23 meV per atom below the crystal."]}, "run_times": {"this_property": ["Our DFT code, r²SCAN single point with density of states, 2 runs (5 atoms, 9×9×9 k-mesh, 16×16×16 k-mesh for the density of states): 54 s each on 4 vCPUs (AMD EPYC).", "Of these, the runs added for the analysis of the shells (methods run: r²SCAN) used 3.6 vCPU-minutes.", "Of these, the runs added for the analysis of the Fermi level (methods run: r²SCAN) used 3.6 vCPU-minutes.", "A calculation may also rest on runs that weren't added for it."]}}